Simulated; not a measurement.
{"property": "nucleation of a metal on a surface: a small cluster, flat against heaped", "metal": "Zn", "atoms": 5, "substrate": "hydroxylated α-Al₂O₃(0001), with 15.3 bridging OH per nm²", "series": ["Zn clusters on hydroxylated α-Al₂O₃(0001), with 15.3 bridging OH per nm², by the number of atoms", "Clusters of 5 atoms on hydroxylated α-Al₂O₃(0001), with 15.3 bridging OH per nm², by the metal", "Clusters of 5 Zn atoms, by the substrate"], "slab": "The slab was cut from the bulk crystal, with 4 Al–O₃–Al layers, of which the lowest is held. Each outer Al was replaced by three H. Its back is bare and relaxed. Its cell has 154 atoms.", "method": "Plane-wave PAW DFT, with a dipole correction, a 2×2 k-mesh and 0.03 eV of Gaussian smearing, from which the energies are extrapolated to none. r²SCAN+rVV10 (cutoff 570 eV) chose the structures. PBEsol (510 eV) and rev-vdW-DF2 (510 eV) relaxed those again wherever they give a value, with no wider search. All are on r²SCAN+rVV10's lattice. In the DFT code each final energy had a search for lower electronic states with collinear spins, which doesn't try every magnetic order. There is no spin–orbit, zero-point or thermal term, and no vibrations were calculated. The free atom is in each method's lowest state, which needn't be the real atom's.", "search": "The learned potentials PET-MAD-S v1.6.0 and PET-OMat-S v1.0.0 (with D3) and a third one relaxed 470 random, grown and altered starts, and any that split or came within 4.3 Å of its periodic image was dropped. r²SCAN+rVV10 at 450 eV on a 1×1 k-mesh shifted off Γ began to relax 22 of their low structures, and went on with 8, of which 4 had the full settings. A potential also chose some of the relaxations' steps, but every structure here ends on DFT's own forces (at most 0.06 eV/Å, or 0.08 in the other relaxed methods).", "definitions": "A cluster is heaped if an atom sits on top of others, or stands over 1.2 Å above one and clearly further from the slab, so an upright one counts. Any other is called flat, and can be tilted, puckered or even three-dimensional. Either may be a saddle. One under which a bond of the slab has parted counts apart, as reacted. Reactions, alloying and defects weren't searched for. But for their difference, the energies are of the lower of flat and heaped, and a positive binding is a gain.", "known_errors": "This method missed our own marks against measurements. In r²SCAN+rVV10, dimers' binding on metals had a median error of 47% (0.09 eV; always guessing the measured median gives 34%), too strong in 6 of 14, with the right sign in 10 of 11 changes over 0.1 eV. Lone atoms' binding, nearly all on metals, had a median error of 26% (0.53 eV; always guessing the measured median gives 15%), too strong in 21 of 26, with the right sign in 48 of 62 changes over 0.1 eV. Whether the flat cluster of six is the lower gave the observed wetting in 50 of 59 pairs, and wrongly said 'wets' in 9 and 'does not wet' in 0, while guessing that metals alone are wetted gets 50. No nitride, silica or passivated face was among these. A search of twice the effort from another seed, on 25 random pairs of this sort, ended over 0.1 eV lower for 8 of 129 structures and as much higher for 1 (by at most 1.2 eV, or 11% of that one's binding against free atoms). It found 6 forms that the first hadn't, and missed 3. With a denser mesh (and a metal one layer thicker) or a wider sheet, the binding per atom of 12 clusters of four against free atoms moved by at most 0.09 eV (2%). Heaped less flat moved by at most 0.11 eV (10% of its mean size), but for one case whose new search missed the lowest heap, by 2.0 eV.", "doubts": ["Some of these results are doubtful; see the notes after them."], "note": "Its flat form's atoms differ in height by 1.1 Å, so that form isn't a level layer.", "energies_eV": {"heaped less flat, for the whole cluster (positive if flat is lower)": {"r²SCAN+rVV10": -0.56, "PBEsol": -0.63, "rev-vdW-DF2": -0.29}, "binding per atom, against lone adatoms": {"r²SCAN+rVV10": 0.33, "PBEsol": 0.39, "rev-vdW-DF2": 0.15}, "binding of the last atom, against a lone adatom": {"r²SCAN+rVV10": 0.35, "PBEsol": 0.38, "rev-vdW-DF2": 0.17}, "energy per atom over the bulk metal": {"r²SCAN+rVV10": 1.09, "PBEsol": 1.05, "rev-vdW-DF2": 0.78}, "binding per atom, against free atoms": {"r²SCAN+rVV10": 0.6, "PBEsol": 0.53, "rev-vdW-DF2": 0.32}, "binding against two clusters, of 3 and 2 atoms": {"r²SCAN+rVV10": 1.15, "PBEsol": 1.25}}, "agreement_on_the_sign": {"heaped less flat, for the whole cluster (positive if flat is lower)": "all 3 methods agree", "binding per atom, against lone adatoms": "all 3 methods agree"}, "structures_in_r²SCAN+rVV10": {"surface_cell_ang": [[12.58, 0.0], [-6.29, 10.89]], "flat": {"shape": "three-dimensional", "raised_atoms": 0, "distances_between_neighbours_ang": [2.59, 2.59, 2.61, 2.62, 2.67, 2.68], "each_atom's_nearest_in_the_slab_ang": ["H 2.49, H 2.86", "O 2.32", "H 2.84, H 3.14", "H 2.85, H 3.02", "O 2.21"], "heights_over_the_clean_slab's_highest_atom_but_H_ang": [3.11, 2.28, 3.26, 3.15, 2.2], "largest_move_of_a_slab_atom_but_H_ang": 0.05, "bader_charge_e": 0.09, "atoms'_Hirshfeld_moments_muB": [0.0, 0.0, 0.0, 0.0, 0.0], "moment_of_the_cell_muB": 0.0, "highest_filled_and_lowest_empty_level_on_the_mesh_from_the_vacuum_eV": [-4.53, -2.82], "binding_within_the_cluster_lifted_off_and_frozen_eV": 1.13, "binding_of_that_frozen_cluster_to_the_slab_eV": 1.31, "distance_to_its_periodic_image_ang": 8.0, "atoms_from_its_middle_ang": ["Zn 0.11 0.13 0.31", "Zn 0.40 -2.40 -0.52", "Zn 2.41 -1.04 0.46", "Zn -2.40 0.83 0.35", "Zn -0.52 2.47 -0.60"], "nearest_slab_atoms_ang": ["O -0.35 2.65 -2.80", "O 0.53 -2.01 -2.81", "H -0.81 -0.28 -1.97", "H 0.40 3.28 -2.84", "H 1.29 -1.39 -2.84", "H -2.86 2.48 -1.93", "H -1.80 4.47 -1.93", "H -1.95 -2.16 -1.93", "H 3.68 -1.82 -1.96", "H 1.72 0.86 -1.94", "H 0.12 -4.93 -1.96", "H 2.60 -3.80 -1.94", "O -0.23 -4.66 -2.82", "H -3.25 0.15 -2.77", "O -2.95 2.22 -2.85", "O -2.05 -2.44 -2.84", "O -1.13 0.01 -2.83"]}, "heaped": {"shape": "three-dimensional", "raised_atoms": 3, "distances_between_neighbours_ang": [2.49, 2.49, 2.5, 2.53, 2.57, 2.58, 2.63], "each_atom's_nearest_in_the_slab_ang": ["H 2.57", "H 3.24", "O 2.11", "H 4.16", "O 2.33, H 2.64"], "heights_over_the_clean_slab's_highest_atom_but_H_ang": [3.34, 3.74, 2.08, 4.6, 2.32], "largest_move_of_a_slab_atom_but_H_ang": 0.06, "bader_charge_e": 0.06, "atoms'_Hirshfeld_moments_muB": [0.0, 0.0, 0.0, 0.0, 0.0], "moment_of_the_cell_muB": 0.0, "highest_filled_and_lowest_empty_level_on_the_mesh_from_the_vacuum_eV": [-4.89, -2.87], "binding_within_the_cluster_lifted_off_and_frozen_eV": 1.71, "binding_of_that_frozen_cluster_to_the_slab_eV": 1.28, "distance_to_its_periodic_image_ang": 8.4, "atoms_from_its_middle_ang": ["Zn -0.68 0.37 0.13", "Zn 0.46 -1.82 0.53", "Zn 1.54 -0.24 -1.14", "Zn 1.47 0.29 1.38", "Zn -2.79 1.40 -0.90"], "nearest_slab_atoms_ang": ["O 1.88 -0.05 -3.20", "O -2.63 1.50 -3.22", "H -0.61 -0.30 -2.35", "H 2.64 0.58 -3.26", "H 0.35 1.76 -2.34", "H -1.88 2.13 -3.27", "H -4.05 3.31 -2.35", "H -5.10 1.33 -2.34", "H 1.41 -2.94 -2.36", "O -0.71 -0.50 -3.30", "H 3.95 -1.90 -2.35", "H -2.98 -1.45 -2.39", "O 1.10 -2.70 -3.24", "O 0.18 1.95 -3.27", "Al 2.25 -1.61 -4.14", "O -5.21 1.06 -3.26"]}}, "lone_adatom": {"binding_against_the_free_atom_eV": {"r²SCAN+rVV10": 0.27, "PBEsol": 0.14, "rev-vdW-DF2": 0.18}, "in_r²SCAN+rVV10": {"each_atom's_nearest_in_the_slab_ang": ["O 2.44, H 2.73, H 2.77"], "heights_over_the_clean_slab's_highest_atom_but_H_ang": [2.4], "largest_move_of_a_slab_atom_but_H_ang": 0.03, "bader_charge_e": 0.02, "atoms'_Hirshfeld_moments_muB": [0.0], "moment_of_the_cell_muB": 0.0, "highest_filled_and_lowest_empty_level_on_the_mesh_from_the_vacuum_eV": [-5.23, -1.45]}}, "free_atom's_unpaired_electrons": {"r²SCAN+rVV10": 0.0, "PBEsol": 0.0, "rev-vdW-DF2": 0.0, "HSE06+D3(BJ)": 0.0}, "bulk_metal_cohesive_energy_eV": {"r²SCAN+rVV10": 1.69, "PBEsol": 1.58, "rev-vdW-DF2": 1.1}, "clean_slab_in_r²SCAN+rVV10": {"band_edges_from_the_vacuum_on_a_3x3_mesh_through_Gamma_eV": [-5.57, -0.57]}, "other_runs": "Those of the lone adatom, the clean slab and the other references are in this pair's record of two atoms, and each smaller cluster's in its own.", "notes_on_the_results": {"doubts": ["The program questioned the state or energy of the flat cluster of 4 in HSE06+D3(BJ) (dispersion_reference_change)."]}, "run_times": ["relaxations with a learned potential, and not DFT, 5 runs (159 atoms): 1 to 19 s each on one shared H100.", "search for a cluster's structures on the learned potential PET-MAD-S v1.6.0 (159 atoms): 815 s on 8 vCPUs (AMD EPYC).", "search for a cluster's structures on the learned potential PET-OMat-S v1.0.0 (159 atoms): 881 s on 8 vCPUs (Intel Xeon).", "r²SCAN+rVV10 points of a first look at a cluster, in the DFT code, 8 runs (159 atoms): 11 to 16 s each on one H100.", "r²SCAN+rVV10 points of a first look at a cluster (first steps chosen on PET-MAD-S v1.6.0, corrected to them), in the DFT code, 7 runs (159 atoms): 20 to 22 s each on one H100.", "r²SCAN+rVV10 points of a first look at a cluster (first steps chosen on PET-OMat-S v1.0.0, corrected to them), in the DFT code, 7 runs (159 atoms): 19 to 33 s each on one H100.", "r²SCAN+rVV10 points that relax a cluster, in the DFT code, 6 runs (159 atoms): 11 to 21 s each on one H100.", "r²SCAN+rVV10 points that relax a cluster (first steps chosen on PET-MAD-S v1.6.0, corrected to them), in the DFT code, 2 runs (159 atoms): 22 to 26 s each on one H100.", "r²SCAN+rVV10 points that relax a cluster, with the search for lower states, in the DFT code, 3 runs (159 atoms): 29 to 38 s each on one H100.", "r²SCAN+rVV10 points that relax a cluster, with the search for lower states (first steps chosen on PET-MAD-S v1.6.0, corrected to them), in the DFT code (159 atoms): 45 s on one H100.", "PBEsol points that relax a cluster, with the search for lower states, in the DFT code, 2 runs (159 atoms): 20 to 29 s each on one H100.", "rev-vdW-DF2 points that relax a cluster, with the search for lower states, in the DFT code, 2 runs (159 atoms): 24 to 28 s each on one H100.", "r²SCAN+rVV10 single points of a cluster lifted off its slab, with the search for lower states, in the DFT code, 2 runs (5 atoms): 10 s each on one H100."]}